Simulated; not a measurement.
{"formula": "ScAg6Si2", "space_group": "P4/mmm", "property": "plasma frequency and Fermi velocity", "method": {"name": "r²SCAN", "program": "The DFT code and BoltzTraP2 26.3.1", "known_error": "In our tests on 28 metals, its plasma frequencies missed the measured ones by 13% in the median and were mostly too high, most of all in the magnets Fe and FeSn, at 1.7 and 2.6 times the measured."}, "notes": ["BoltzTraP2 interpolated the bands from 845 irreducible k-points. The sums over the Fermi surface are at 300 K, without spin–orbit coupling. The plasma frequency is Drude's, unscreened. All electrons are taken to have one mean free path λ, which isn't calculated. Correlations that make electrons heavier are left out."], "structure": {"cell": {"a": 4.025, "c": 9.655}, "sites": [["Sc", "1a", 0, 0, 0], ["Ag", "1b", 0, 0, 0.5], ["Ag", "1d", 0.5, 0.5, 0.5], ["Ag", "4i", 0, 0.5, 0.2772], ["Si", "2h", 0.5, 0.5, 0.1157]], "relaxed_in": "r²SCAN", "starting_structure": "a guess, made by putting other elements into a known structure and scaling its cell"}, "values": {"plasma_frequency_eV": 5.04, "rms_fermi_velocity_1e5_m_per_s": 7.03, "resistivity_times_mean_free_path_1e-16_ohm_m2": 14.4, "lowest_plasma_frequency_eV": 4.86, "highest_plasma_frequency_eV": 5.38, "resistivity_times_mean_free_path_along_best_axis_1e-16_ohm_m2": 13.4, "resistivity_times_mean_free_path_along_worst_axis_1e-16_ohm_m2": 15.0}, "ground_state": {"method": "r²SCAN", "program": "dft", "energy_above_hull_meV_per_atom": 82, "magnetic_order": "none"}, "notes_on_the_results": {"notes": ["The plasma frequency is 4.86 eV in the ab plane and 5.38 along c, with a root mean square of 5.04. On their own k-mesh, these sums have 0.34 states per eV and atom at the Fermi level.", "The resistivity times λ is 15.0 × 10⁻¹⁶ Ω m² in the ab plane and 13.4 along c, with a harmonic mean of 14.4."]}, "run_times": {"this_property": ["r²SCAN single point with band energies (9 atoms, 294 k-points, bands at 60 k-points): 16 s on 4 vCPUs (AMD EPYC).", "r²SCAN single point with band energies, 6 runs (9 atoms, 294 k-points): from 7 s (bands at 135 k-points) to 21 s (bands at 845 k-points) on 16 vCPUs (AMD EPYC), summing to 81 s.", "BoltzTraP2, band interpolation and Boltzmann transport, 4 runs (9 atoms, 5 bands): from 10 s (135 irreducible k-points) to 14 s (845 irreducible k-points) on 4 vCPUs (AMD EPYC), summing to 46 s.", "Together these used 26 vCPU-minutes."]}}